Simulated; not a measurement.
{"property": "local vibrational modes of a defect", "host": "β-Si₃N₄", "formula": "Si3N4", "defect": "O on a site of N paired with an interstitial O", "symbol": "O_N–O_i", "charge": "0", "space_group_of_the_host": "P6_3/m", "series": ["Local modes of O on a site of N paired with another defect, in β-Si₃N₄", "Local modes of O_N–O_i in β-Si₃N₄, by charge", "Local modes of O_N–O_i(0) across hosts"], "method": "Every value is calculated by DFT, and not measured, in the plane-wave PAW program VASP 6.6.1, and is in the meta-GGA r²SCAN unless it's under another method's name. The cell has 84 sites, on the lattice of r²SCAN in our DFT code, with one mean-value k-point, a cutoff of 500 eV and the PAW files N_GW_new, O_GW_new and Si. Each run began with a rough one in PBEsol. The form and spin that it starts from were the lowest at this charge in HSE06, in a search of many sites, shapes and spins in our DFT code, on an earlier build, in which this charge is stable for some Fermi levels. That leaves out states whose carrier spreads into the host's bands. Such a search misses a lower form in about 4% of cases. r²SCAN relaxed that start, and moved each light atom (O#2 and O#1) by ±0.02 Å along three axes. The other force constants began as the perfect supercell's in r²SCAN, with guessed springs for new bonds. Those that a local mode needs were then calculated, by further moves along it, until at least 95% of it lay along calculated moves. That analysis is by our own code. To compare methods, the screened hybrid HSE06 and the GGAs PBEsol and RPBE were each set to relax the defect in that cell, and to move one light atom there along its stiffest axis. All keep that one lattice. Each method's own would change its values. There is no dispersion term, spin–orbit coupling, temperature or zero-point expansion of the lattice.", "lab_check": "For modes of heavier atoms, r²SCAN passed a check against 45 measured lines in semiconductors, with none in an oxide. It found no mode for one. Its harmonic values of the rest were 2.0% off on average and 9% at worst, and its changes between defects in one host were 8% off, with the right sign in 269 of the 270 that were over 3%. HSE06 was about 2% off, and PBEsol and RPBE 3 to 4% too low. Over both H and heavier atoms, 45 isotope shifts were 4.6% off. Most of the measured lines were read in abstracts, reviews and tables, and no mode in a gap of the host's bands was among them.", "known_error": "In 95 defects in oxides, nitrides and other crystals with wide gaps, a cell of about twice this size changed local modes by 0.5% on average and 2.6% at most, but for one that relaxed otherwise. A 2×2×2 k-mesh changed those of about 120 defects by 0.2% on average and 3% at most. Harder PAW files at 950 eV changed 115 defects' modes by 0.5% on average and 7% at most. Moving every atom changed three defects' by at most 0.2%. A mode near a band's edge can count as local in one cell and not in another, and one can be missed if it's weakly localised, above all in a gap, or if it lies mostly on a displaced neighbour. Under 1,000 cm⁻¹ HSE06's values, which come from its forces, are now and then rough. ", "definitions": "A local mode here lies outside the perfect crystal's phonon bands (over 1% above their top, or in a gap and 2.5% clear of them), and has at least 30% of its kinetic energy on the light atoms and their neighbours. The defect's other atoms may have modes of their own, which are given apart, and only where they were calculated and lie over 2% above the bands. The point group is that of the atoms within about 3 Å of the defect, to 0.05 Å. Modes that it makes degenerate are given as one, at their mean, since the cell's shape and its k-points can split them, and can lower the point group too. Wavenumbers are harmonic unless they're called anharmonic, and are for each element's commonest isotope. Whether a mode shows in infrared absorption or Raman scattering isn't calculated. A light atom's force constants and own wavenumbers are with every other atom held, along its three principal axes, and aren't lines of a spectrum. Its quartiles are those of the wavenumbers among which its kinetic energy along that axis is shared once all atoms move. Inside the host's bands these are rough, since they rest mostly on the perfect crystal's force constants, and are no sharp lines. A small v is a vacancy.", "structure_in_r²SCAN": {"shape": "One Si lies between the sites, with 1 O at 1.63 Å and 3 N at 1.71 to 1.73 Å. One O lies between the sites, with 1 Si at 1.63 Å. One O lies on a 3-fold site of N, with 2 Si at 1.65 Å. A 4-fold site of Si is empty, 1.01 Å from the Si, 2.64 Å from the O and 1.92 Å from the O.", "point_group": "Cs", "atoms_Å": {"O#1": "0.000 0.000 0.000", "O#2": "4.062 2.050 0.006", "Si#3": "1.410 0.816 0.006", "Si#4": "5.288 0.950 0.004", "Si#5": "4.111 3.698 0.006", "N#6": "-0.969 2.033 0.007"}, "largest_force_left_eV/Å": 0.005}, "electrons_in_r²SCAN": {"net_spin_μB": 1, "moments_in_the_atoms'_spheres_μB": {"O#1": 0.56, "N#6": 0.24}, "least_gap_within_one_spin_at_the_k_point_eV": 1.36, "energies_of_other_net_spins_above_it_unrelaxed_eV": {"3 μB": 5.52}}, "top_of_the_host's_phonon_bands_in_r²SCAN": "1121 cm⁻¹, from the force constants of a perfect cell of 168 sites. Those lack the long-range field of the longest longitudinal optical waves, which may lie higher, or in a gap. Without that field a gap among the optical bands can also close, and a mode in it then isn't listed.", "local_modes": "In r²SCAN none was found about O#2 and O#1, whose motion is shared among the host's own modes, or only weakly localised.", "light_atoms_in_r²SCAN": [{"atom": "O#2", "neighbours_Å": {"Si#4": 1.647, "Si#5": 1.649}, "angle_between_them_°": 130, "principal_axes": [{"axis": "-0.39 0.92 0.00", "force_constant_eV/Å²": 44.1, "own_wavenumber_cm⁻¹": 866, "quartiles_cm⁻¹": [880, 930, 980]}, {"axis": "0.92 0.39 0.00", "force_constant_eV/Å²": 16.0, "own_wavenumber_cm⁻¹": 521, "quartiles_cm⁻¹": [310, 500, 690]}, {"axis": "0.00 0.00 1.00", "force_constant_eV/Å²": 7.71, "own_wavenumber_cm⁻¹": 362, "quartiles_cm⁻¹": [280, 330, 380]}]}, {"atom": "O#1", "neighbours_Å": {"Si#3": 1.63}, "principal_axes": [{"axis": "-0.84 -0.54 0.00", "force_constant_eV/Å²": 32.6, "own_wavenumber_cm⁻¹": 745, "quartiles_cm⁻¹": [280, 880, 890]}, {"axis": "-0.54 0.84 0.00", "force_constant_eV/Å²": 6.03, "own_wavenumber_cm⁻¹": 320, "quartiles_cm⁻¹": [220, 280, 350]}, {"axis": "0.00 0.00 1.00", "force_constant_eV/Å²": 3.75, "own_wavenumber_cm⁻¹": 252, "quartiles_cm⁻¹": [130, 130, 350]}]}], "own_wavenumber_of_O#2_along_its_stiffest_axis": {"by_method_cm⁻¹": {"r²SCAN": 866, "HSE06": 871, "PBEsol": 848, "RPBE": 846}, "methods'_range_as_%_of_their_mean": 2.9}, "bonds_by_method_Å": {"mean from O#2 to Si#4 and Si#5": {"r²SCAN": 1.648, "HSE06": 1.646, "PBEsol": 1.653, "RPBE": 1.656}, "O#1–Si#3": {"r²SCAN": 1.63, "HSE06": 1.633, "PBEsol": 1.635, "RPBE": 1.637}}, "host_crystal": {"primitive_cell_Å": ["0.0000 0.0000 -2.9061", "3.8027 -6.5865 0.0000", "-7.6055 0.0000 0.0000"], "supercell_matrices": {"84 sites": [[2, 1, 0], [2, -1, -1], [-2, 0, -1]]}}, "run_times": ["r²SCAN relaxation, force constants and local modes, in VASP, in the small cell (85 atoms): 2,002 s on 16 vCPUs (AMD EPYC).", "HSE06 relaxation and displacements, in VASP, in the small cell (85 atoms): 1,109 s on 32 vCPUs (Intel Xeon).", "PBEsol relaxation and displacements, in VASP, in the small cell (85 atoms): 729 s on 16 vCPUs (AMD EPYC).", "RPBE relaxation and displacements, in VASP, in the small cell (85 atoms): 695 s on 16 vCPUs (AMD EPYC).", "r²SCAN single point at another spin, in VASP, in the small cell (85 atoms): 155 s on 16 vCPUs (AMD EPYC)."]}